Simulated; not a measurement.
{"formula": "RaH2", "space_group": "P6_3/mmc", "property": "band gap", "method": {"name": "HSE06, without phonons or spin–orbit coupling, but for the values that name the coupling", "program": "dft", "known_error": "In our tests on 150 semiconductors to which it gave 1 to 4 eV, HSE06 missed the measured gap by 0.3 eV on average, and was up to about 1 eV too narrow in ionic ones."}, "notes": ["The change that spin–orbit coupling makes to the gap is from HSE06 made self-consistent with it.", "The remaining notes are on the crystal's structure and ground state.", "Nearly all the compounds of Ra from which the hull is built are copies of like elements' compounds, so a missing competing phase is likelier than usual."], "caution": "The crystal's structure or ground state is in some doubt; see the notes after the results.", "structure": {"cell": {"a": 4.604, "c": 6.198}, "sites": [["Ra", "2c", "1/3", "2/3", 0.25], ["H", "2a", 0, 0, 0], ["H", "2d", "1/3", "2/3", 0.75]], "relaxed_in": "r²SCAN", "starting_structure": "a guess, made by putting other elements into another crystal's structure, with its cell estimated from like compounds, by learned potentials and a fit to DFT's volumes"}, "values": {"band_gap_eV": 2.79, "gap_type": "indirect", "valence_top_at": "Γ", "conduction_bottom_at": "H", "least_direct_gap_eV": 3.89, "least_direct_gap_at": "H", "band_gap_with_spin_orbit_eV": 2.79, "least_direct_gap_with_spin_orbit_eV": 3.59}, "ground_state": {"method": "r²SCAN", "program": "dft", "energy_above_hull_meV_per_atom": 21, "band_gap_eV": 2.45, "band_gap_with_spin_orbit_eV": 2.45, "magnetic_order": "none"}, "notes_on_the_results": {"notes": ["The remaining notes are on the crystal's structure and ground state.", "The crystal lies 21 meV per atom above another structure of this formula, one built by analogy with a form of BaH₂, in space group Pnma."]}, "run_times": {"this_property": ["HSE06 single point with band energies, 2 runs (6 atoms, bands at 1 k-point): 4 s (100 k-points) and 6 s (48 k-points) on 16 vCPUs.", "HSE06+SOC single point with band energies (6 atoms, 48 k-points, bands at 1 k-point): 16 min on 16 vCPUs (Intel Xeon).", "Together these used 4.3 vCPU-hours."]}}